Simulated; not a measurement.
{"series": "Adsorption of W(CO)6 on the Cl-ended (100) faces of Si and Ge", "what_changes": "the share of Ge", "about": "These values are gathered from the members' own records, and the series may have further members that aren't given here. A pair of members is compared in the methods that have both. The methods disagree on it if two put it in opposite orders, each by more than any stated margin, and it's otherwise too close to tell if one is within that margin. Signs are counted likewise. A percentage is null where the mean size is within the margin. Agreement between methods doesn't show that they're right.", "quantities": [{"quantity": "adsorption energy, in eV", "methods_and_checks": ["Plane-wave PAW DFT, with one adsorbate in a periodic slab's cell. A learned potential proposed the poses, r²SCAN+rVV10 relaxed the best, and the other functionals took its lowest structure, which they relaxed again on metals and left as it was elsewhere, so another form may be lower in them. Each value is for the lowest structure found in which the adsorbate stays whole, counted from the clean slab and the free adsorbate, and is negative for binding. A member that reacted in every start, or in effect in its lowest structure, is missing. Reactions weren't searched for and no barrier was calculated, so a member with no remark on a lower product may be only metastable too. Members can also differ in their cell, as each one's coverage shows, and unlike surfaces in their slab's thickness and in how fully they're ended."], "members": [{"member": "Si(100)-(2×1), with one Cl on each dimer atom", "note": "0.8 per nm²; no bond to the surface; its class is unchecked against measurements", "r²SCAN+rVV10": -0.34, "rev-vdW-DF2": -0.18, "RPBE-D3": -0.15, "HSE06-D3": -0.37, "ωB97M-V": -0.46}, {"member": "Si₀.₅Ge₀.₅(100)-(2×1), with one Cl on each dimer atom", "note": "0.8 per nm²; no bond to the surface; its class is unchecked against measurements", "r²SCAN+rVV10": -0.47, "rev-vdW-DF2": -0.32, "RPBE-D3": -0.32, "HSE06-D3": -0.51, "ωB97M-V": -0.58}, {"member": "Ge(100)-(2×1), with one Cl on each dimer atom", "note": "0.8 per nm²; no bond to the surface, reaching below the outermost atoms; its class is unchecked against measurements", "r²SCAN+rVV10": -0.5, "rev-vdW-DF2": -0.32, "RPBE-D3": -0.32, "HSE06-D3": -0.53, "ωB97M-V": -0.6}], "agreement": {"margin": 0.05, "all methods": {"on_each_member's_sign": {"agree": 3, "disagree": 0}, "on_each_pair's_order": {"agree": 2, "disagree": 0, "too_close_to_tell": 1}}, "rev-vdW-DF2 against r²SCAN+rVV10": {"on_each_member's_sign": {"agree": 3, "disagree": 0}, "on_each_pair's_order": {"agree": 2, "disagree": 0, "too_close_to_tell": 1}, "mean_difference": 0.163, "mean_absolute_difference_as_percent_of_the_mean_size": 37.4, "mean_absolute_difference_in_changes_between_members_as_percent_of_their_mean_size": 18.8}, "RPBE-D3 against r²SCAN+rVV10": {"on_each_member's_sign": {"agree": 3, "disagree": 0}, "on_each_pair's_order": {"agree": 2, "disagree": 0, "too_close_to_tell": 1}, "mean_difference": 0.173, "mean_absolute_difference_as_percent_of_the_mean_size": 39.7, "mean_absolute_difference_in_changes_between_members_as_percent_of_their_mean_size": 25.0}, "HSE06-D3 against r²SCAN+rVV10": {"on_each_member's_sign": {"agree": 3, "disagree": 0}, "on_each_pair's_order": {"agree": 2, "disagree": 0, "too_close_to_tell": 1}, "mean_difference": -0.0333, "mean_absolute_difference_as_percent_of_the_mean_size": 7.6, "mean_absolute_difference_in_changes_between_members_as_percent_of_their_mean_size": 6.3}, "ωB97M-V against r²SCAN+rVV10": {"on_each_member's_sign": {"agree": 3, "disagree": 0}, "on_each_pair's_order": {"agree": 2, "disagree": 0, "too_close_to_tell": 1}, "mean_difference": -0.11, "mean_absolute_difference_as_percent_of_the_mean_size": 25.2, "mean_absolute_difference_in_changes_between_members_as_percent_of_their_mean_size": 12.5}}}]}